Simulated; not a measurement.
{"what": "One Cl atom of 5 eV hits fluorinated monoclinic HfO₂(-111), with 18.3 F per nm², along the normal, as an ion from a plasma would", "aimed_at": "point 1 of an evenly scattered sequence", "series": "Other records change one of the energy, the projectile, the angle, the aim and the surface.", "method": "Born–Oppenheimer dynamics on r²SCAN forces from plane-wave PAW DFT in VASP, at a cutoff of 400 eV, with the PAW files F_GW_new, Hf_sv_GW, O_GW_new and Cl_h, the Γ point, Gaussian smearing of 0.08 eV and no dipole correction. Our script moved the atoms by velocity Verlet, with a varying time step. The slab was relaxed in r²SCAN, to forces of 0.04 eV/Å, and starts at rest, with no thermal or zero-point motion. The Cl arrives as a neutral atom with 5 eV far from the surface, and stands for an ion that has been neutralised on its way in. It starts spin-polarised, and the total spin is free to change. The atoms at the slab's back are on weak springs, with friction and a mass of at least 16 daltons, so that they take up the shock as a deep solid would. Atoms over 4.6 Å to the side of the first contact have a weaker friction, which takes up what would have spread sideways, unless the projectile has touched them or they're off their sites. Spin-polarised states are tried as atoms come loose. They're also tried every 70 steps while a bond is broken. If a trial's state is lower, and the atom or group that gains the moment is loose, that gets the difference back as motion, having been pulled back by too high a state. Otherwise the difference is lost. Whatever comes clear of the slab is taken out of the cell, and its energy is corrected for the rest of its way by calculating it and the slab apart. The run ends 60 fs after the last atom had 1 eV or was on its way out, or at a limit of time or steps. It goes on for up to 510 fs after the hardest collision while a halogen, or a projectile heavier than He, is driven in and most of the energy is potential, since it may then rebound. If a bond has changed, an atom other than H is over 2 Å from its place, or the slab has gained or lost an atom, it's then relaxed with its back held, which is a sudden quench.", "surface": "The slab was cut from the bulk crystal, with 3 trilayers, of which the lowest is held. Some of the top layer's O were each exchanged for two F, at places that were sought with the learned potential PET-MAD and ranked in r²SCAN+rVV10. That layer is an oxyfluoride, with about a quarter of the F below the surface. Its back has the same ending, which is held too. The cell is Hf₃₆O₄₈F₄₈, over 131 Å², and 10.8 Å thick. Here only 45 atoms count as its back, and the rest are free.", "known_errors": "This is one trajectory, and no yield or mean. The first collision changes smoothly with the aim and the energy, but what leaves and what damage stays can change wholly with a shift of a few tenths of an Å, as a real surface's vibrations would bring. The surface is undamaged, where one under a plasma is soon disordered. The electrons stay in their ground state, so an ion's neutralisation energy and any heating of the electrons are left out. Along the part of its path that lies no more than 1 Å outside the slab, Lindhard and Scharff's formula puts the projectile's loss to them at 0.6 eV (12% of its energy), which is only a rough guide for so slow an atom, and ignores the slab's gap, which should lessen it. The usual cells' sizes and frictions were tested with the learned potential NEP89 and a ZBL repulsion, on 780 impacts of Ar at 25 to 75 eV on 13 surfaces, against cells of about 800 to 1,500 atoms, which for the amorphous ones were wider but no deeper. The projectile's fate was the same in 97%, and the energy that it kept differed by a mean 0.4% of the impact's. Where either cell lost an atom off its top, both lost as many in about 70%. The counts of broken bonds differed by 28% of their mean. This sort of impact hasn't been checked against measurements.", "doubts": ["Some of these results are doubtful; see the notes after them."], "depths": "Depths count down from the host's top, which is the highest atom of its own elements in the slab at rest, outside any loose molecule, and are negative above that. Bonds are judged by distance.", "first_atoms_near_the_line_of_flight_in_r²SCAN": [{"atom": "F", "depth_Å": -0.96, "off_the_line_by_Å": 1.14, "bonded_to": "2 Hf", "its_shortest_bond_Å": 2.0, "Bader_charge_e": -0.71}, {"atom": "Hf", "depth_Å": 0.48, "off_the_line_by_Å": 1.3, "bonded_to": "3 O and 4 F", "its_shortest_bond_Å": 1.96, "Bader_charge_e": 2.69}, {"atom": "O", "depth_Å": 0.09, "off_the_line_by_Å": 1.92, "bonded_to": "3 Hf", "its_shortest_bond_Å": 1.96, "Bader_charge_e": -1.25}, {"atom": "F", "depth_Å": 1.08, "off_the_line_by_Å": 0.93, "bonded_to": "3 Hf", "its_shortest_bond_Å": 2.13, "Bader_charge_e": -0.78}], "outcome_in_r²SCAN": "The Cl is reflected, and keeps 0.34 eV (6.8% of its energy). Nothing else leaves within 394 fs. Once relaxed, atoms of the slab that have moved by over 1 Å: none. The furthest move is 0.51 Å. Bonds between its remaining atoms that are broken: 1 Hf–F. New ones: none. That is only a rearrangement, within 0.2 eV of the untouched slab's energy.", "the_trajectory_in_r²SCAN": {"fs": 394, "steps": 141, "the_projectile's_greatest_depth_Å": -1.28, "its_closest_approaches_Å": {"F": 1.88, "Hf": 2.28, "O": 2.21}, "what_came_clear": [{"what": "Cl", "through": "the top", "clear_after_fs": 334, "kinetic_energy_far_away_eV": 0.34, "degrees_from_the_normal": 23, "turned_by_degrees": 157, "cost_of_the_rest_of_its_way_when_taken_out_eV": 0.06}], "greatest_kinetic_energy_of_one_of_the_slab's_atoms_eV": {"O": {"in_the_trajectory": 0.2, "from_a_head-on_collision_of_two_free_atoms": 4.29}, "Hf": {"in_the_trajectory": 0.15, "from_a_head-on_collision_of_two_free_atoms": 2.76}, "F": {"in_the_trajectory": 1.13, "from_a_head-on_collision_of_two_free_atoms": 4.54}}, "where_the_energy_is_at_the_end_eV": {"the_motion_of_all_that_left": 0.34, "the_motion_of_all_that_stayed": 1.92, "potential_energy": 1.56, "taken_up_by_friction": 1.54, "lost_by_the_total's_error": -0.36}, "some_steps": {"columns": ["fs", "the projectile's depth, Å", "its kinetic energy, eV", "its nearest atom, Å", "the slab's kinetic energy, eV", "the potential energy, eV"], "rows": [[1.3, -4.01, 5.05, "F 3.26", 0.0, -0.05], [13.3, -3.38, 5.07, "F 2.68", 0.0, -0.06], [25.4, -2.75, 4.69, "F 2.14", 0.02, 0.31], [36.8, -2.23, 3.05, "F 1.88", 0.53, 1.43], [39.0, -2.14, 2.74, "F 1.88", 0.78, 1.49], [60.8, -1.53, 1.2, "F 2.34", 1.57, 2.23], [93.8, -1.32, 0.69, "O 2.28", 1.57, 2.73], [129.8, -1.64, 0.27, "O 2.36", 1.91, 2.74], [171.8, -2.05, 0.36, "O 2.30", 1.83, 2.61], [213.8, -2.61, 0.37, "O 2.59", 2.3, 2.0], [255.8, -3.21, 0.49, "F 3.05", 2.07, 1.94], [294.8, -3.8, 0.45, "F 3.12", 1.75, 2.12], [336.8, null, null, null, 1.51, 2.26], [378.8, null, null, null, 1.84, 1.72]]}}, "the_hardest_collision": {"about": "The step with the greatest force on the projectile, before anything had left. Its potential energy counts from the slab at rest and the projectile far away, and is a single point in each method on r²SCAN's structures.", "fs": 36.8, "depth_Å": -2.23, "nearest_atom": "F", "distance_Å": 1.88, "r²SCAN_force_eV_per_Å": 5.7, "the_projectile's_kinetic_energy_eV": 3.05, "potential_energy_eV": {"r²SCAN": 1.43, "r²SCAN+rVV10": 1.25, "PBEsol": 1.13, "RPBE": 1.89, "HSE06": 1.55}, "the_methods'_spread": "0.76 eV, which is 15% of the impact's energy"}, "afterwards": {"about": "The slab was relaxed in r²SCAN to forces of 0.05 eV/Å, which can leave a few tenths of an eV of strain. The lasting energy is that of this slab, and of each atom or group that was taken out, relaxed and at rest, over the untouched slab's and the free projectile's. The other methods' are single points on r²SCAN's structures.", "lasting_energy_eV (negative is downhill)": {"r²SCAN": 0.06, "r²SCAN+rVV10": 0.08, "PBEsol": 0.04, "RPBE": -0.07}, "methods_on_its_sign": "too near zero to tell"}, "starting_structure": {"about": "36 atoms at and beneath the first contact, relaxed in r²SCAN. All places are in Cartesian Å, with x and y from the aim, and z from the host's top. The line of flight crosses x = y = 0 at z = 3.78.", "cell": [[11.87, 0.0, 0.0], [-4.945, 11.033, 0.0], [0.0, 0.0, 24.8]], "r²SCAN_gap_on_these_k-points_eV": 5.22, "atoms": ["F -0.35 3.53 1.78", "F -1.01 -3.82 1.78", "F 1.84 -3.21 1.19", "F -3.76 0.47 1.19", "F 0.22 -1.12 0.96", "F 2.80 -0.61 0.89", "F -2.80 3.07 0.89", "F 1.07 1.84 0.64", "F -2.29 -2.15 0.33", "F 3.97 1.53 0.33", "Hf -0.69 3.01 0.00", "Hf -1.35 -4.34 0.00", "O -1.52 1.18 -0.09", "O 4.09 -2.50 -0.09", "Hf 1.99 -2.06 -0.30", "Hf -3.61 1.62 -0.29", "Hf -1.10 -0.69 -0.48", "F -0.04 -2.76 -0.73", "F 0.62 4.60 -0.72", "Hf 2.21 1.47 -0.98", "Hf -4.06 -2.20 -0.98", "F 0.90 -0.24 -1.08", "O -3.17 -0.35 -1.21", "O 3.09 3.33 -1.21", "O 3.35 -0.26 -1.43", "O -2.25 3.42 -1.43", "O 0.46 2.26 -1.71", "O -1.10 -1.10 -2.42", "O 1.71 -2.06 -2.73", "O 2.50 1.56 -3.08", "Hf -2.79 -0.16 -3.35", "O -1.51 1.39 -3.54", "Hf 2.99 -0.50 -3.55", "Hf 0.44 2.02 -3.77", "Hf -0.03 -2.00 -3.97", "O 0.94 -0.04 -4.25"]}, "notes_on_the_results": {"doubts": ["The total energy rose by up to 0.36 eV (7% of the impact's energy)."]}, "run_times": ["r²SCAN relaxation in VASP (132 atoms): 1,731 s on 32 vCPUs (AMD EPYC).", "single points of a free atom or molecule in VASP, in several spin states (r²SCAN) (1 atoms): 28 s on 16 vCPUs (AMD EPYC).", "a leg of a r²SCAN trajectory in VASP, 4 runs (133 atoms): 2,000 to 7,385 s each on 32 vCPUs (AMD EPYC, Intel Xeon).", "single points in VASP (r²SCAN, r²SCAN+rVV10, PBEsol, RPBE), 3 runs (132 to 133 atoms): 383 to 864 s each on 32 vCPUs (AMD EPYC, Intel Xeon).", "single points of a free atom or molecule in VASP, in several spin states (r²SCAN, r²SCAN+rVV10, PBEsol, RPBE) (1 atoms): 68 s on 16 vCPUs (AMD EPYC).", "r²SCAN relaxation in VASP, after an impact (132 atoms): 1,539 s on 32 vCPUs (AMD EPYC).", "r²SCAN single point in VASP, with Bader's charges by critic2 (132 atoms): 262 s on 32 vCPUs (AMD EPYC).", "single points in VASP (r²SCAN, HSE06), 2 runs (132 to 133 atoms): 2,343 to 6,022 s each on 32 vCPUs (AMD EPYC).", "single points of a free atom or molecule in VASP, in several spin states (r²SCAN, HSE06) (1 atoms): 41 s on 16 vCPUs (Intel Xeon)."]}